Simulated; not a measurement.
{"formula": "HfVTe4", "space_group": "C2/m", "property": "magnetic ground state among collinear orders", "method": {"name": "r²SCAN+rVV10", "program": "dft", "known_error": "On metals of V to Ni other than oxides and halides in our tests, it told rightly whether a magnet has a net moment or is an antiferromagnet in 82 of 96, made strong magnets' net moments 14% too large on average, and gave moments to 13 of 22 that have no magnetic order. Its competing phases and elements may have used any of our builds. Put on one zero, their energies agreed within 0.13 meV per atom in nine of ten, but about one magnetic run in fifty ended in another state."}, "notes": ["The moments are spins alone, and a site's is that within a sphere whose radius is about 0.4 of its atom's shortest bond.", "A label such as Te1 counts that element's sites, in the structure's order.", "The values with spin–orbit coupling rest on a further run, with no atom moved and the spins started along c. All the others leave it out.", "Plain r²SCAN's moments in the antiferromagnetic metals that we tested were about right where the measured ones are large, but 1 to 2 μB too high where those are about 2 μB or less. Plain r²SCAN also gives moments, small or large, to many metals that have no magnetic order."], "caution": "Some of these results are doubtful; see the notes after them.", "structure": {"cell": {"a": 15.016, "b": 3.811, "c": 6.654, "beta": 116.52}, "sites": [["Hf", "2a", 0, 0, 0], ["V", "2d", 0, 0.5, 0.5], ["Te", "4i", 0.1267, 0, 0.7833], ["Te", "4i", 0.369, 0, 0.6937]], "relaxed_in": "r²SCAN+rVV10", "starting_structure": "a guess, made by putting other elements into a structure that a learned potential had relaxed, and scaling its cell"}, "values": {"magnetic_order": "antiferromagnetic", "kind_of_order_is_decided_in_this_method": false, "net_moment_μB_per_formula_unit": 0.0, "site_moments_μB": {"V": [1.76, -1.76], "Te1": [0.1, -0.1], "Te2": [0.04, -0.04]}, "with_spin_orbit": {"sizes_of_spin_moments_μB": {"V": 1.79}}, "without_it_on_the_same_k_points": {"sizes_of_spin_moments_μB": {"V": 1.76}}, "list_of_orders": [{"order": "parallel spins", "energy_meV_per_magnetic_atom": 0}, {"order": "spins opposed in none of the V–V pairs at 3.82 Å, none at 6.66 Å and half at 7.71 Å", "energy_meV_per_magnetic_atom": 0.6}, {"order": "the ground state's order (spins opposed in none of the V–V pairs at 3.82 Å, none at 6.66 Å and all at 7.71 Å)", "energy_meV_per_magnetic_atom": 2.7}, {"order": "spins opposed in all of the V–V pairs at 3.82 Å, none at 6.66 Å and half at 7.71 Å", "energy_meV_per_magnetic_atom": 58}]}, "ground_state": {"method": "r²SCAN+rVV10", "program": "dft", "energy_above_hull_meV_per_atom": 71}, "notes_on_the_results": {"notes": ["By their coarse meshes of k-points, the list's energies can be several meV off.", "The magnetic order is undecided, since the lowest states are too close to rank with confidence. One of them has a net moment of 1.5 μB per formula unit, and the values are for another. Spins are parallel out to 7.67 Å, and opposed in all of the V–V pairs at 7.72 Å and in all at 7.75 Å. The spins form alternating (100) layers, 6.7 Å apart.", "This is the lowest state found from eight collinear starts. The list's distances and energies, per V, are from rougher runs with fewer k-points, on the structure relaxed from parallel spins. With the two compared states relaxed and with the full k-points, this state lies 0.6 meV per V below parallel spins. The list leaves out further states, from +69 up."]}}